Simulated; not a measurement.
{"formula": "Fr2NbBr4Cl2", "space_group": "I4/mmm", "property": "Bader charges", "method": {"name": "r²SCAN+rVV10, with Bader's analysis of the density", "program": "our DFT code", "known_error": "In our tests on over 100 crystals, our DFT code's and VASP's mean charges of an element differed by 0.01 e in the median, and by about 0.3 e at most, in perchlorates, where our DFT code's match a calculation with all the electrons."}, "notes": ["A Bader charge is not an oxidation state: in a salt it's usually smaller, and in an alloy it also counts how the atoms share the space.", "Our own script averages the atoms' charges, and gives any maximum of the density on a bond between two like atoms of a non-metal or metalloid to those atoms.", "The values leave out spin–orbit coupling.", "The remaining notes are on the crystal's structure and ground state.", "Nearly all the compounds of Fr from which the hull is built are copies of like elements' compounds, so a missing competing phase is likelier than usual.", "Without a U, the gap in r²SCAN+rVV10 of a compound with moments on an open d shell can be several times too narrow.", "r²SCAN+rVV10 can choose the wrong magnetic order, or give one to a crystal that really has none."], "values": {"mean_charges_e": {"Fr": 0.87, "Nb": 2.06, "Br": -0.63, "Cl": -0.64}, "mean_basin_volumes_Å3": {"Fr": 40.6, "Nb": 12.9, "Br": 37.0, "Cl": 31.9}}, "structure": {"cell": {"a": 7.677, "c": 10.427}, "sites": [["Fr", "4d", 0, 0.5, 0.25], ["Nb", "2a", 0, 0, 0], ["Br", "8h", 0.2403, 0.2403, 0], ["Cl", "4e", 0, 0, 0.229]], "relaxed_in": "r²SCAN+rVV10", "starting_structure": "a guess, made by putting other elements into another crystal's structure, with its cell estimated from like compounds, by learned potentials and a fit to DFT's volumes"}, "ground_state": {"method": "r²SCAN+rVV10", "program": "our DFT code", "energy_above_hull_meV_per_atom": 0, "magnetic_order": "antiferromagnetic"}, "run_times": {"this_property": ["Our DFT code, r²SCAN+rVV10 single point with Bader charges (18 atoms, 64 k-points, spin-polarised): 51 s on 16 vCPUs (Intel Xeon)."]}}